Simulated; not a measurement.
{"series": "Ordered monolayers: R–SH → RS* + ½ H₂; bare Rh(111); 4.02 molecules per nm²", "what_changes": "the tail", "about": "These values are gathered from the members' own records, and the series may have further members that aren't given here. A pair of members is compared in the methods that have both. The methods disagree on it if two put it in opposite orders, each by more than any stated margin, and it's otherwise too close to tell if one is within that margin. Signs are counted likewise. A percentage is null where the mean size is within the margin. Agreement between methods doesn't show that they're right.", "quantities": [{"quantity": "the energy of the equation, per molecule, in eV", "methods_and_checks": ["Plane-wave PAW DFT in VASP 6.6.1, at 0 K with no vibrations. rev-vdW-DF2 relaxed the structures, and r²SCAN+rVV10, optB88-vdW and BEEF-vdW are single points on those. These calculations missed our marks against measured monolayers, as their changes of work function are off by 69 to 87%, mostly too negative, and their energies are unchecked. A second, harder search of 55 random layers found a packing over 0.1 eV lower for 3 of them, by up to 0.3 eV (16%). It moved their changes of work function, which depend strongly on the packing, by about 0.14 eV (12%) on average, and by up to 1.6 eV."], "members": [{"member": "R = ethyl", "rev-vdW-DF2": -2.05, "r²SCAN+rVV10": -2.23, "optB88-vdW": -2.05, "BEEF-vdW": -1.59}, {"member": "R = butyl", "rev-vdW-DF2": -2.25, "r²SCAN+rVV10": -2.44, "optB88-vdW": -2.32, "BEEF-vdW": -1.73}, {"member": "R = pentafluorophenyl", "rev-vdW-DF2": -2.05, "r²SCAN+rVV10": -2.4, "optB88-vdW": -2.14, "BEEF-vdW": -1.69}, {"member": "R = phenyl", "note": "This layer is overcrowded: in rev-vdW-DF2 that of 3.22 per nm², at -2.73 eV a molecule, is lower even per area. A ring has leant over, and binds the metal through its own carbons, so its values are unlike an upright layer's, which in BEEF-vdW is often the lower.", "rev-vdW-DF2": -2.17, "r²SCAN+rVV10": -2.43, "optB88-vdW": -2.12, "BEEF-vdW": -1.36}, {"member": "R = benzyl", "rev-vdW-DF2": -2.38, "r²SCAN+rVV10": -2.6, "optB88-vdW": -2.48, "BEEF-vdW": -1.86}, {"member": "R = octyl", "rev-vdW-DF2": -2.62, "r²SCAN+rVV10": -2.83, "optB88-vdW": -2.83, "BEEF-vdW": -2.02}, {"member": "R = 11-aminoundecyl", "rev-vdW-DF2": -2.96, "r²SCAN+rVV10": -3.18, "optB88-vdW": -3.31, "BEEF-vdW": -2.29}, {"member": "R = 11-hydroxyundecyl", "rev-vdW-DF2": -2.96, "r²SCAN+rVV10": -3.19, "optB88-vdW": -3.3, "BEEF-vdW": -2.31}, {"member": "R = undec-10-enyl", "rev-vdW-DF2": -2.83, "r²SCAN+rVV10": -3.05, "optB88-vdW": -3.13, "BEEF-vdW": -2.19}, {"member": "R = undecyl", "rev-vdW-DF2": -2.89, "r²SCAN+rVV10": -3.09, "optB88-vdW": -3.2, "BEEF-vdW": -2.24}, {"member": "R = 12,12,12-trifluorododecyl", "rev-vdW-DF2": -3.03, "r²SCAN+rVV10": -3.28, "optB88-vdW": -3.42, "BEEF-vdW": -2.4}, {"member": "R = biphenyl-4-yl", "rev-vdW-DF2": -2.55, "r²SCAN+rVV10": -2.81, "optB88-vdW": -2.75, "BEEF-vdW": -1.89}, {"member": "R = dodecyl", "rev-vdW-DF2": -2.96, "r²SCAN+rVV10": -3.18, "optB88-vdW": -3.31, "BEEF-vdW": -2.28}, {"member": "R = octadecyl", "rev-vdW-DF2": -3.5, "r²SCAN+rVV10": -3.74, "optB88-vdW": -4.07, "BEEF-vdW": -2.67}], "agreement": {"margin": 0.1, "all methods": {"on_each_member's_sign": {"agree": 14, "disagree": 0}, "on_each_pair's_order": {"agree": 72, "disagree": 2, "too_close_to_tell": 17}}, "r²SCAN+rVV10 against rev-vdW-DF2": {"on_each_member's_sign": {"agree": 14, "disagree": 0}, "on_each_pair's_order": {"agree": 76, "disagree": 0, "too_close_to_tell": 15}, "mean_difference": -0.232, "mean_absolute_difference_as_percent_of_the_mean_size": 8.7, "mean_absolute_difference_in_changes_between_members_as_percent_of_their_mean_size": 8.6}, "optB88-vdW against rev-vdW-DF2": {"on_each_member's_sign": {"agree": 14, "disagree": 0}, "on_each_pair's_order": {"agree": 76, "disagree": 0, "too_close_to_tell": 15}, "mean_difference": -0.231, "mean_absolute_difference_as_percent_of_the_mean_size": 9.0, "mean_absolute_difference_in_changes_between_members_as_percent_of_their_mean_size": 39.9}, "BEEF-vdW against rev-vdW-DF2": {"on_each_member's_sign": {"agree": 14, "disagree": 0}, "on_each_pair's_order": {"agree": 72, "disagree": 2, "too_close_to_tell": 17}, "mean_difference": 0.62, "mean_absolute_difference_as_percent_of_the_mean_size": 23.3, "mean_absolute_difference_in_changes_between_members_as_percent_of_their_mean_size": 28.0}}}, {"quantity": "the change of work function, in eV", "methods_and_checks": ["Plane-wave PAW DFT in VASP 6.6.1, at 0 K with no vibrations. rev-vdW-DF2 relaxed the structures, and r²SCAN+rVV10, optB88-vdW and BEEF-vdW are single points on those. These calculations missed our marks against measured monolayers, as their changes of work function are off by 69 to 87%, mostly too negative, and their energies are unchecked. A second, harder search of 55 random layers found a packing over 0.1 eV lower for 3 of them, by up to 0.3 eV (16%). It moved their changes of work function, which depend strongly on the packing, by about 0.14 eV (12%) on average, and by up to 1.6 eV."], "members": [{"member": "R = ethyl", "rev-vdW-DF2": -1.61, "r²SCAN+rVV10": -1.57, "optB88-vdW": -1.58, "BEEF-vdW": -1.41}, {"member": "R = butyl", "rev-vdW-DF2": -1.62, "r²SCAN+rVV10": -1.57, "optB88-vdW": -1.59, "BEEF-vdW": -1.44}, {"member": "R = pentafluorophenyl", "rev-vdW-DF2": -0.31, "r²SCAN+rVV10": -0.3, "optB88-vdW": -0.22, "BEEF-vdW": -0.06}, {"member": "R = phenyl", "note": "This layer is overcrowded: in rev-vdW-DF2 that of 3.22 per nm², at -2.73 eV a molecule, is lower even per area. A ring has leant over, and binds the metal through its own carbons, so its values are unlike an upright layer's, which in BEEF-vdW is often the lower.", "rev-vdW-DF2": -1.89, "r²SCAN+rVV10": -1.85, "optB88-vdW": -1.86, "BEEF-vdW": -1.7}, {"member": "R = benzyl", "rev-vdW-DF2": -1.58, "r²SCAN+rVV10": -1.52, "optB88-vdW": -1.52, "BEEF-vdW": -1.39}, {"member": "R = octyl", "rev-vdW-DF2": -1.63, "r²SCAN+rVV10": -1.57, "optB88-vdW": -1.57, "BEEF-vdW": -1.44}, {"member": "R = 11-aminoundecyl", "rev-vdW-DF2": -2.55, "r²SCAN+rVV10": -2.51, "optB88-vdW": -2.51, "BEEF-vdW": -2.35}, {"member": "R = 11-hydroxyundecyl", "rev-vdW-DF2": -2.13, "r²SCAN+rVV10": -2.08, "optB88-vdW": -2.09, "BEEF-vdW": -1.95}, {"member": "R = undec-10-enyl", "rev-vdW-DF2": -1.33, "r²SCAN+rVV10": -1.26, "optB88-vdW": -1.29, "BEEF-vdW": -1.15}, {"member": "R = undecyl", "rev-vdW-DF2": -1.6, "r²SCAN+rVV10": -1.53, "optB88-vdW": -1.56, "BEEF-vdW": -1.41}, {"member": "R = 12,12,12-trifluorododecyl", "rev-vdW-DF2": -0.4, "r²SCAN+rVV10": -0.33, "optB88-vdW": -0.37, "BEEF-vdW": -0.21}, {"member": "R = biphenyl-4-yl", "rev-vdW-DF2": -1.81, "r²SCAN+rVV10": -1.76, "optB88-vdW": -1.76, "BEEF-vdW": -1.61}, {"member": "R = dodecyl", "rev-vdW-DF2": -1.62, "r²SCAN+rVV10": -1.56, "optB88-vdW": -1.58, "BEEF-vdW": -1.44}, {"member": "R = octadecyl", "rev-vdW-DF2": -1.63, "r²SCAN+rVV10": -1.56, "optB88-vdW": -1.59, "BEEF-vdW": -1.44}], "agreement": {"margin": 0.3, "all methods": {"on_each_member's_sign": {"agree": 12, "disagree": 0, "too_close_to_tell": 2}, "on_each_pair's_order": {"agree": 47, "disagree": 0, "too_close_to_tell": 44}}, "r²SCAN+rVV10 against rev-vdW-DF2": {"on_each_member's_sign": {"agree": 13, "disagree": 0, "too_close_to_tell": 1}, "on_each_pair's_order": {"agree": 47, "disagree": 0, "too_close_to_tell": 44}, "mean_difference": 0.0529, "mean_absolute_difference_as_percent_of_the_mean_size": 3.4, "mean_absolute_difference_in_changes_between_members_as_percent_of_their_mean_size": 3.1}, "optB88-vdW against rev-vdW-DF2": {"on_each_member's_sign": {"agree": 13, "disagree": 0, "too_close_to_tell": 1}, "on_each_pair's_order": {"agree": 47, "disagree": 0, "too_close_to_tell": 44}, "mean_difference": 0.0443, "mean_absolute_difference_as_percent_of_the_mean_size": 2.9, "mean_absolute_difference_in_changes_between_members_as_percent_of_their_mean_size": 2.8}, "BEEF-vdW against rev-vdW-DF2": {"on_each_member's_sign": {"agree": 12, "disagree": 0, "too_close_to_tell": 2}, "on_each_pair's_order": {"agree": 47, "disagree": 0, "too_close_to_tell": 44}, "mean_difference": 0.194, "mean_absolute_difference_as_percent_of_the_mean_size": 12.5, "mean_absolute_difference_in_changes_between_members_as_percent_of_their_mean_size": 2.6}}}]}